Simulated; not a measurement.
{"series": "Thermal ALD from MoCl4 and B2H6", "what_changes": "the film or its face", "about": "These values are gathered from the members' own records, and the series may have further members that aren't given here. A pair of members is compared in the methods that have both. The methods disagree on it if two put it in opposite orders, each by more than any stated margin, and it's otherwise too close to tell if one is within that margin. Signs are counted likewise. A percentage is null where the mean size is within the margin. Agreement between methods doesn't show that they're right.", "quantities": [{"quantity": "the lowest temperature at which the film grows, limited or not, in K", "methods_and_checks": ["Our own mean-field simulations of thermal ALD on one face of the film, every 25 °C from 50 to 650 °C, with rate constants from plane-wave DFT: rev-vdW-DF2's structures and vibrations, and each functional's single points. Doses are 10 Pa of the precursor for 2 s and 100 Pa of each co-reactant for 10 s. optB88-vdW is close kin to rev-vdW-DF2, and RPBE has no dispersion, which can give a molecule a false barrier to landing. The model has only the film's own surface and buries free carbon only where a quantity says so, so it can miss the decomposition that ends a real window. It assumes that by-products never return, so that an uphill cycle can run, that a dose of Si or B limits itself, and that just one layer of a compound film can react in a cycle, and mixes freely. It also assumes that H and a co-reactant's own species don't crowd the precursor's, though in DFT's layers they do. Many windows rest on that, so a note gives rev-vdW-DF2's value with shared crowding where it differs. Each cycle has its own list of steps, whose choice can change a carbon-bearing precursor's growth hundreds of times, and decide whether there is any. A full layer can jam, since a step's products need their whole size in it, which can give a false lack of growth. Growth can be very sensitive to those sizes: making one residue 7% smaller cut one cycle's a hundredfold, and giving fragments that differ only in H their own sizes, in place of one, moved some onsets by over 200 K, in several functionals alike. Growth counts as the film's where it's near its composition, the precursor doesn't go on depositing with its residues, and no one foreign solid stays favoured, with over one atom a nm² of its foreign elements on the face, through all the doses (in unlimited growth, the precursor's) of the last cycle, or of most of the last ones where they swing. One usually is after some dose, so a real film may be impure. Growth doesn't count as self-limited where a longer dose of the precursor, or of a co-reactant with Al or Zn, was found to raise the deposit steeply, to several layers. All four functionals put every checked deposition from a halide, a carbonyl or RuO4 too far uphill, by about half of its enthalpy's mean size, so a lack of growth, or etching, may be false even where they agree. This model missed our pass mark against published processes (70% of each outcome right, and temperatures within 50 K, better than guessing their median and 75% in order). So did an earlier version, whose cases guided its changes. It ran at its own doses, on flat faces, and is fitted to no case, but wasn't built blind to any. Growth counted, self-limited or not, at any temperature that the paper tried, unless one foreign solid stayed favoured. The figures are rev-vdW-DF2's. Its new cases are too few for a pass. Of 6 processes that grew the metal, it grew it in 3, but all of those are just old cases with one more dose. In 6 that grew an oxide or a nitride, it grew no metal, but nothing else either. For 7 precursors, its temperatures of decomposition were a mean 219 K from the published ones (42% of the absolute temperature; +162 K with its sign), or 120 K (23%; +40 K) if their carbon can become graphite, against 85 K for guessing their median. Many of the published ones are only upper bounds, and one is disputed. On the old cases, which are no test of the changes, it grew the metal in 19 of the 24 that did (RPBE in 4, and rev-vdW-DF2 in 2 if every adsorbate crowds every other), and wrongly in 3 of the 11 that didn't. It was off by 78 K (16%; +58 K) in 18 lowest reported temperatures of growth, against 47 K for guessing, and by 267 K (50%; +255 K) in 8 of decomposition, or 126 K (24%; +37 K) with graphite, against 86 K. Temperatures outside 50 to 650 °C count as those ends, and without graphite 9 of the 15 precursors didn't decompose below 650 °C. Most of the processes that grew the metal burn the ligands of Ru, Rh or Ir, and none confirms the model's growth from a chloride, or of a silicide or an aluminide. The model also missed our pass mark on published processes for Co, Cu, Ni, Pt, W and four nitrides, with no silicide or aluminide among them. They were listed beforehand, but the model was then changed after runs on closely related cycles, and a few weren't calculated. In rev-vdW-DF2 it grew the metal in 13 of 15 that did (7 if every adsorbate crowds every other, and 4 in RPBE), though two of those were only a Cu precursor's own decomposition. The count stayed at 13 until more of nitrogen's steps were added, which made it 14, but that came after these results had been seen, so the gain is no test. It grew the metal in just 2 of 12 more that had been set aside as poorer tests. It grew a conducting nitride in 2 of 10 that did, and only from 450 °C. Of 28 that gave an oxide, another nitride or nothing, it wrongly grew the conductor in 11 (4 with that crowding), and nothing in 14. With O₂ or O₃ as the only co-reactant, all 12 processes of Co, Cu, Ni and W really gave oxides, but it gave the metal in 7. It was off by a mean 122 K (23% of the absolute temperature; +89 K with its sign) in 11 lowest reported temperatures of growth, most of all on the nitrides, against 79 K for guessing their median. In 11 temperatures of decomposition, many only bounds and none on Cu or Ni, it was off by 264 K (51%; +264 K), or 135 K (26%; +84 K) with graphite, against 66 K. Those figures count as 650 °C the 2 that didn't grow below that, and the 7 that didn't decompose (1 with graphite)."], "members": [{"member": "Mo(110)", "note": "With shared crowding, 623 K. The cycles already deposit from 373 K in rev-vdW-DF2 (solid MoB2), 423 K in r²SCAN+rVV10 (solid MoB), 373 K in optB88-vdW (solid MoB2) and 348 K in RPBE (solid MoB), and only the favouring of that solid keeps this from counting. How much of it would form wasn't calculated. At 350 °C rev-vdW-DF2 favours solid B after B2H6, by 2.55 eV an atom. The model keeps such atoms on top, for another dose to remove, so a real film may be less pure, or that solid. MoCl3 leaves as fast as its vapour pressure in the model allows at 350 °C in rev-vdW-DF2; 350 to 400 °C in r²SCAN+rVV10; 375 °C in optB88-vdW. That rate is an upper bound, and the pressure can be several powers of ten off, so any etching, onset or end of growth there is unsure.", "rev-vdW-DF2": 573.0, "r²SCAN+rVV10": 648.0, "optB88-vdW": 548.0, "RPBE": 448.0}, {"member": "Mo(111)", "note": "With shared crowding, 623 K. The cycles already deposit from 473 K in rev-vdW-DF2 (solid MoB2), 498 K in r²SCAN+rVV10 (solid MoB2), 448 K in optB88-vdW (solid MoB2) and 473 K in RPBE (solid MoB2), and only the favouring of that solid keeps this from counting. How much of it would form wasn't calculated. At 375 °C rev-vdW-DF2 favours solid MoCl2 after MoCl4, by 0.07 eV an atom; and B after B2H6, by 2.14 eV an atom. The model keeps such atoms on top, for another dose to remove, so a real film may be less pure, or that solid. MoCl3 leaves as fast as its vapour pressure in the model allows at 350 to 425 °C in r²SCAN+rVV10. That rate is an upper bound, and the pressure can be several powers of ten off, so any etching, onset or end of growth there is unsure. Near or below the simulated amounts of B*, DFT's layers rebuild the face or react, so their saturation is unsure, and a real face may go on reacting.", "rev-vdW-DF2": 598.0, "r²SCAN+rVV10": 723.0, "optB88-vdW": 598.0, "RPBE": 623.0}, {"member": "Mo(321)", "note": "None up to 923 K in r²SCAN+rVV10 and RPBE. With shared crowding, none. The cycles already deposit from 473 K in rev-vdW-DF2 (solid MoB2), 523 K in r²SCAN+rVV10 (solid MoB2), 448 K in optB88-vdW (solid MoB2) and 448 K in RPBE (solid MoB2), and only the favouring of that solid keeps this from counting. How much of it would form wasn't calculated. In the model all sites are alike, and each fragment and top has the best place that was found, so on this face every site can act as the step's edge, and the terraces have no paths of their own. MoCl3 leaves as fast as its vapour pressure in the model allows at 350 to 375 °C in r²SCAN+rVV10. That rate is an upper bound, and the pressure can be several powers of ten off, so any etching, onset or end of growth there is unsure. Near or below the simulated amounts of B*, DFT's layers rebuild the face or react, so their saturation is unsure, and a real face may go on reacting.", "rev-vdW-DF2": 823.0, "optB88-vdW": 798.0}], "agreement": {"margin": 25.0, "all methods but RPBE": {"on_each_member's_sign": {"agree": 3, "disagree": 0}, "on_each_pair's_order": {"agree": 2, "disagree": 0, "too_close_to_tell": 1}}, "all methods": {"on_each_member's_sign": {"agree": 3, "disagree": 0}, "on_each_pair's_order": {"agree": 2, "disagree": 0, "too_close_to_tell": 1}}, "optB88-vdW against rev-vdW-DF2": {"on_each_member's_sign": {"agree": 3, "disagree": 0}, "on_each_pair's_order": {"agree": 2, "disagree": 0, "too_close_to_tell": 1}, "mean_difference": -16.7, "mean_absolute_difference_as_percent_of_the_mean_size": 2.5, "mean_absolute_difference_in_changes_between_members_as_percent_of_their_mean_size": 10.0}, "r²SCAN+rVV10 against rev-vdW-DF2": {"on_each_member's_sign": {"agree": 2, "disagree": 0}, "on_each_pair's_order": {"agree": 0, "disagree": 0, "too_close_to_tell": 1}, "mean_difference": 100.0, "mean_absolute_difference_as_percent_of_the_mean_size": 17.1, "mean_absolute_difference_in_changes_between_members_as_percent_of_their_mean_size": null}, "RPBE against rev-vdW-DF2": {"on_each_member's_sign": {"agree": 2, "disagree": 0}, "on_each_pair's_order": {"agree": 0, "disagree": 0, "too_close_to_tell": 1}, "mean_difference": -50.0, "mean_absolute_difference_as_percent_of_the_mean_size": 12.8, "mean_absolute_difference_in_changes_between_members_as_percent_of_their_mean_size": null}}}, {"quantity": "the width of the film's window of self-limited growth up to 400 °C, in K (25 for each temperature in it)", "methods_and_checks": ["Our own mean-field simulations of thermal ALD on one face of the film, every 25 °C from 50 to 650 °C, with rate constants from plane-wave DFT: rev-vdW-DF2's structures and vibrations, and each functional's single points. Doses are 10 Pa of the precursor for 2 s and 100 Pa of each co-reactant for 10 s. optB88-vdW is close kin to rev-vdW-DF2, and RPBE has no dispersion, which can give a molecule a false barrier to landing. The model has only the film's own surface and buries free carbon only where a quantity says so, so it can miss the decomposition that ends a real window. It assumes that by-products never return, so that an uphill cycle can run, that a dose of Si or B limits itself, and that just one layer of a compound film can react in a cycle, and mixes freely. It also assumes that H and a co-reactant's own species don't crowd the precursor's, though in DFT's layers they do. Many windows rest on that, so a note gives rev-vdW-DF2's value with shared crowding where it differs. Each cycle has its own list of steps, whose choice can change a carbon-bearing precursor's growth hundreds of times, and decide whether there is any. A full layer can jam, since a step's products need their whole size in it, which can give a false lack of growth. Growth can be very sensitive to those sizes: making one residue 7% smaller cut one cycle's a hundredfold, and giving fragments that differ only in H their own sizes, in place of one, moved some onsets by over 200 K, in several functionals alike. Growth counts as the film's where it's near its composition, the precursor doesn't go on depositing with its residues, and no one foreign solid stays favoured, with over one atom a nm² of its foreign elements on the face, through all the doses (in unlimited growth, the precursor's) of the last cycle, or of most of the last ones where they swing. One usually is after some dose, so a real film may be impure. Growth doesn't count as self-limited where a longer dose of the precursor, or of a co-reactant with Al or Zn, was found to raise the deposit steeply, to several layers. All four functionals put every checked deposition from a halide, a carbonyl or RuO4 too far uphill, by about half of its enthalpy's mean size, so a lack of growth, or etching, may be false even where they agree. This model missed our pass mark against published processes (70% of each outcome right, and temperatures within 50 K, better than guessing their median and 75% in order). So did an earlier version, whose cases guided its changes. It ran at its own doses, on flat faces, and is fitted to no case, but wasn't built blind to any. Growth counted, self-limited or not, at any temperature that the paper tried, unless one foreign solid stayed favoured. The figures are rev-vdW-DF2's. Its new cases are too few for a pass. Of 6 processes that grew the metal, it grew it in 3, but all of those are just old cases with one more dose. In 6 that grew an oxide or a nitride, it grew no metal, but nothing else either. For 7 precursors, its temperatures of decomposition were a mean 219 K from the published ones (42% of the absolute temperature; +162 K with its sign), or 120 K (23%; +40 K) if their carbon can become graphite, against 85 K for guessing their median. Many of the published ones are only upper bounds, and one is disputed. On the old cases, which are no test of the changes, it grew the metal in 19 of the 24 that did (RPBE in 4, and rev-vdW-DF2 in 2 if every adsorbate crowds every other), and wrongly in 3 of the 11 that didn't. It was off by 78 K (16%; +58 K) in 18 lowest reported temperatures of growth, against 47 K for guessing, and by 267 K (50%; +255 K) in 8 of decomposition, or 126 K (24%; +37 K) with graphite, against 86 K. Temperatures outside 50 to 650 °C count as those ends, and without graphite 9 of the 15 precursors didn't decompose below 650 °C. Most of the processes that grew the metal burn the ligands of Ru, Rh or Ir, and none confirms the model's growth from a chloride, or of a silicide or an aluminide. The model also missed our pass mark on published processes for Co, Cu, Ni, Pt, W and four nitrides, with no silicide or aluminide among them. They were listed beforehand, but the model was then changed after runs on closely related cycles, and a few weren't calculated. In rev-vdW-DF2 it grew the metal in 13 of 15 that did (7 if every adsorbate crowds every other, and 4 in RPBE), though two of those were only a Cu precursor's own decomposition. The count stayed at 13 until more of nitrogen's steps were added, which made it 14, but that came after these results had been seen, so the gain is no test. It grew the metal in just 2 of 12 more that had been set aside as poorer tests. It grew a conducting nitride in 2 of 10 that did, and only from 450 °C. Of 28 that gave an oxide, another nitride or nothing, it wrongly grew the conductor in 11 (4 with that crowding), and nothing in 14. With O₂ or O₃ as the only co-reactant, all 12 processes of Co, Cu, Ni and W really gave oxides, but it gave the metal in 7. It was off by a mean 122 K (23% of the absolute temperature; +89 K with its sign) in 11 lowest reported temperatures of growth, most of all on the nitrides, against 79 K for guessing their median. In 11 temperatures of decomposition, many only bounds and none on Cu or Ni, it was off by 264 K (51%; +264 K), or 135 K (26%; +84 K) with graphite, against 66 K. Those figures count as 650 °C the 2 that didn't grow below that, and the 7 that didn't decompose (1 with graphite)."], "members": [{"member": "Mo(110)", "note": "With shared crowding, 25 K. At 350 °C rev-vdW-DF2 favours solid B after B2H6, by 2.55 eV an atom. The model keeps such atoms on top, for another dose to remove, so a real film may be less pure, or that solid. MoCl3 leaves as fast as its vapour pressure in the model allows at 350 °C in rev-vdW-DF2; 350 to 400 °C in r²SCAN+rVV10; 375 °C in optB88-vdW. That rate is an upper bound, and the pressure can be several powers of ten off, so any etching, onset or end of growth there is unsure.", "rev-vdW-DF2": 125.0, "r²SCAN+rVV10": 50.0, "optB88-vdW": 150.0, "RPBE": 250.0}, {"member": "Mo(111)", "note": "With shared crowding, 50 K. At 375 °C rev-vdW-DF2 favours solid MoCl2 after MoCl4, by 0.07 eV an atom; and B after B2H6, by 2.14 eV an atom. The model keeps such atoms on top, for another dose to remove, so a real film may be less pure, or that solid. MoCl3 leaves as fast as its vapour pressure in the model allows at 350 to 425 °C in r²SCAN+rVV10. That rate is an upper bound, and the pressure can be several powers of ten off, so any etching, onset or end of growth there is unsure. Near or below the simulated amounts of B*, DFT's layers rebuild the face or react, so their saturation is unsure, and a real face may go on reacting.", "rev-vdW-DF2": 100.0, "r²SCAN+rVV10": 0.0, "optB88-vdW": 100.0, "RPBE": 75.0}, {"member": "Mo(321)", "note": "In the model all sites are alike, and each fragment and top has the best place that was found, so on this face every site can act as the step's edge, and the terraces have no paths of their own. MoCl3 leaves as fast as its vapour pressure in the model allows at 350 to 375 °C in r²SCAN+rVV10. That rate is an upper bound, and the pressure can be several powers of ten off, so any etching, onset or end of growth there is unsure. Near or below the simulated amounts of B*, DFT's layers rebuild the face or react, so their saturation is unsure, and a real face may go on reacting.", "rev-vdW-DF2": 0.0, "r²SCAN+rVV10": 0.0, "optB88-vdW": 0.0, "RPBE": 0.0}], "agreement": {"margin": 25.0, "all methods but RPBE": {"on_each_member's_sign": {"agree": 1, "disagree": 0, "too_close_to_tell": 2}, "on_each_pair's_order": {"agree": 1, "disagree": 0, "too_close_to_tell": 2}}, "all methods": {"on_each_member's_sign": {"agree": 1, "disagree": 0, "too_close_to_tell": 2}, "on_each_pair's_order": {"agree": 1, "disagree": 0, "too_close_to_tell": 2}}, "r²SCAN+rVV10 against rev-vdW-DF2": {"on_each_member's_sign": {"agree": 1, "disagree": 0, "too_close_to_tell": 2}, "on_each_pair's_order": {"agree": 1, "disagree": 0, "too_close_to_tell": 2}, "mean_difference": -58.3, "mean_absolute_difference_as_percent_of_the_mean_size": 77.8, "mean_absolute_difference_in_changes_between_members_as_percent_of_their_mean_size": 80.0}, "optB88-vdW against rev-vdW-DF2": {"on_each_member's_sign": {"agree": 2, "disagree": 0, "too_close_to_tell": 1}, "on_each_pair's_order": {"agree": 2, "disagree": 0, "too_close_to_tell": 1}, "mean_difference": 8.33, "mean_absolute_difference_as_percent_of_the_mean_size": 11.1, "mean_absolute_difference_in_changes_between_members_as_percent_of_their_mean_size": 20.0}, "RPBE against rev-vdW-DF2": {"on_each_member's_sign": {"agree": 2, "disagree": 0, "too_close_to_tell": 1}, "on_each_pair's_order": {"agree": 2, "disagree": 0, "too_close_to_tell": 1}, "mean_difference": 33.3, "mean_absolute_difference_as_percent_of_the_mean_size": 66.7, "mean_absolute_difference_in_changes_between_members_as_percent_of_their_mean_size": 120.0}}}]}